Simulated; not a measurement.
{"formula": "BaCm2Si2S8", "space_group": "Cc", "property": "magnetic ground state among collinear orders", "method": {"name": "r²SCAN", "program": "dft", "known_error": "On compounds of Ce, Yb and the actinides in our tests, it told rightly whether a magnet has a net moment or is an antiferromagnet in 29 of 41, and gave moments to 30 of 43 that have no magnetic order."}, "notes": ["The moments are spins alone, and a site's is that within a sphere whose radius is about 0.4 of its atom's shortest bond.", "A label such as Cm1 counts that element's sites, in the structure's order.", "The values with spin–orbit coupling rest on a further run, with no atom moved and the spins started along c. All the others leave it out.", "Nearly all the compounds of Cm from which the hull is built are copies of like elements' compounds, so a missing competing phase is likelier than usual.", "The gap in r²SCAN is typically 20 to 30% too narrow, by our tests.", "With spin–orbit coupling a gap in r²SCAN is usually too narrow, so it needn't be nearer the real one than the gap without."], "caution": "Some of these results are doubtful; see the notes after them.", "structure": {"cell": {"a": 15.428, "b": 9.284, "c": 10.29, "beta": 119.75}, "sites": [["Ba", "4a", 0, 0.0678, 0], ["Cm", "4a", 0.17, 0.4022, 0.5048], ["Cm", "4a", 0.3241, 0.0647, 0.0127], ["Si", "4a", 0.2409, 0.2665, 0.235], ["Si", "4a", 0.4068, 0.2254, 0.7732], ["S", "4a", 0.1689, 0.2648, 0.9959], ["S", "4a", 0.1736, 0.1426, 0.3385], ["S", "4a", 0.2328, 0.481, 0.2985], ["S", "4a", 0.2591, 0.1496, 0.7035], ["S", "4a", 0.3818, 0.1744, 0.3063], ["S", "4a", 0.3876, 0.4305, 0.6752], ["S", "4a", 0.4892, 0.2206, 0.0123], ["S", "4a", 0.4895, 0.0952, 0.7054]], "relaxed_in": "r²SCAN", "starting_structure": "a guess, made by putting other elements into another crystal's structure, with its cell estimated from like compounds, by learned potentials and a fit to DFT's volumes"}, "values": {"magnetic_order": "ferromagnetic", "kind_of_order_is_decided_in_this_method": false, "net_moment_μB_per_formula_unit": 14.0, "magnetisation_T": 0.51, "site_moments_μB": {"Cm1": 6.75, "Cm2": 6.71}, "with_spin_orbit": {"sizes_of_spin_moments_μB": {"Cm": 6.56}, "net_spin_moment_μB_per_formula_unit": 13.67}, "without_it_on_the_same_k_points": {"sizes_of_spin_moments_μB": {"Cm": 6.73}, "net_spin_moment_μB_per_formula_unit": 14.0}, "list_of_orders": [{"order": "parallel spins", "energy_meV_per_magnetic_atom": 0}, {"order": "spins opposed in none of the Cm1–Cm2 pairs at 4.92 Å, none of the Cm2–Cm2 pairs at 5.28 Å, all of the Cm1–Cm2 pairs at 5.39 Å, all at 5.44 Å, none of the Cm1–Cm1 pairs at 5.46 Å and none of the Cm1–Cm2 pairs at 5.52 Å", "energy_meV_per_magnetic_atom": 0.1}, {"order": "spins opposed in none of the Cm1–Cm2 pairs at 4.92 Å, all of the Cm2–Cm2 pairs at 5.28 Å, half of the Cm1–Cm2 pairs at 5.39 Å, half at 5.44 Å, none of the Cm1–Cm1 pairs at 5.46 Å and all of the Cm1–Cm2 pairs at 5.52 Å", "energy_meV_per_magnetic_atom": 0.5}, {"order": "spins opposed in none of the Cm1–Cm2 pairs at 4.92 Å, all of the Cm2–Cm2 pairs at 5.28 Å, none of the Cm1–Cm2 pairs at 5.39 Å, all at 5.44 Å, all of the Cm1–Cm1 pairs at 5.46 Å and all of the Cm1–Cm2 pairs at 5.52 Å", "energy_meV_per_magnetic_atom": 0.6}]}, "ground_state": {"method": "r²SCAN", "program": "dft", "energy_above_hull_meV_per_atom": 0}, "notes_on_the_results": {"notes": ["By their coarse meshes of k-points, the list's energies can be several meV off.", "The lowest orders that were compared lie within 1 meV per magnetic atom of each other, so in this method the crystal would order only below about 10 K, if at all, unless other pairs of spins couple more strongly.", "The magnetic order is undecided, since the lowest states are too close to rank with confidence. One of them has opposed spins and no net moment, and the values are for another. The pairs that S bridges at over 140° are Cm–S–Cm at 5.44 Å (144°) and 5.46 Å (145°).", "This is the lowest state found from 12 collinear starts. The list's distances and energies, per Cm, are from rougher runs with fewer k-points, on the structure relaxed from parallel spins. With the full k-points, and relaxed only where that promised a gain, the best other state lies 0.1 meV per Cm higher. In the rougher runs, an opposed order at +1.2 meV per Cm has a gap in r²SCAN that is 0.08 eV wider than parallel spins'. The list leaves out further states, from +0.7 up."]}}